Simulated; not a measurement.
{"material": "I4/mcm Ta₂Ni(211) on Fm-3m LiH(100)", "family": "metals on semiconductors and insulators", "design": {"substrate": "LiH", "film": "Ta2Ni", "fit": 1}, "method": "One abrupt interface between two stoichiometric slabs in vacuum, at 0 K, with the film strained to the substrate. Indices are on the axes of each space group's standard setting. Each crystal was relaxed beforehand in r²SCAN+rVV10 in VASP. The learned potential PET-MAD ranked its faces and endings, and with D3 chose the arrangement, and but for magnetic metals and some other magnets set the film's thinning and inner displacements and each slab's far face, which DFT holds as they are. r²SCAN+rVV10 in our DFT code (PAW, 480 eV, dipole correction) relaxed up to 6 Å on each side of the interface, and the same atoms of each slab alone, for up to three pairs of endings. The values are those of the pair with the highest work of separation less the cost of its two cuts, which is the potential's less what the bare slabs gain in DFT. Band edges are those of the unstrained bulk crystals in HSE06, plus any spin–orbit shift from r²SCAN in VASP, lined up by the atoms' potentials in each slab's middle, and followed to the interface along any field there.", "check_against_measurements": {"summary": "The barriers were compared with published measurements on 249 pairs, whatever face was measured and with a pair's two barriers related by its measured gap, and were 0.45 eV off for electrons and 0.53 for holes (root mean square), with the largest misses on wide gaps. Their differences between two substrates under one metal beat predicting none, though for electrons only narrowly without the gaps of over 5 eV, but those between two metals on one substrate didn't: they were 0.44 eV off against 0.38, though 70% of those measured at 0.2 eV or more had the right sign. The works were compared with those of 62 pairs, mostly from liquid drops on ceramics or glass and then raised by 28% (the median by which the solid metals' calculated surface energies exceed their liquids' measured surface tensions), and were 0.76 J/m² too high on average, most of all on nitrides, SiC and diamond, and their differences were worse than predicting none (1.04 against 0.54 J/m²). The dipole is unchecked. Where two metals' barriers were calculated to differ by 0.65 eV or more, the measured difference was typically a third of that, so a ranking of metals is the calculation's, and may not hold in real contacts. The 25 electron barriers that were calculated at 0.6 eV or less, with 1.5 eV or more for holes, were 0.5 eV too low on average. About a fifth of the library was added after this comparison: most of its magnets, ordered alloys and semimetals, every crystal of over 24 atoms, and those with Pr, Nd or a noble gas. Eleven electron barriers with those metals, seven of them Cr's, were then 0.77 eV off, or 0.43 without Cr on BN, which was 2.2 eV too low. Three more were stopped unfinished.", "properties": {"electron barrier": {"bar": "missed, with an error in a change of substrate of 0.63 eV, against a bar of 0.40 and 1.31 for predicting no change", "least_change_taken_as_resolved": "0.65 eV"}, "hole barrier": {"bar": "missed, with an error in a change of substrate of 0.80 eV, against a bar of 0.40 and 1.71 for predicting no change", "least_change_taken_as_resolved": "0.8 eV"}}, "failed": {"a barrier's change between two metals on one substrate": "an error of 0.44 eV, against a bar of 0.40 and 0.38 for predicting no change", "work of separation": "an error in a change of 1.04 J/m², against a bar of 0.45 and 0.54 for predicting no change"}}, "known_limit": "Against measurements of liquid metals on crystals with a gap, this method's works of separation did worse than predicting no change. They are those of ideal, clean faces, and can be many times the measured ones, above all on diamond, SiC and nitrides. Our DFT code often warns that a k-mesh, which is shifted off Γ, lacks the crystal's symmetry. For 107 bulk crystals with that warning, the HSE06 gaps were within 0.1 eV of VASP's. Its effect on the slabs is untested.", "warnings": ["Nothing tests how far the two crystals would react in time, or whether this interface could be grown. Other faces, endings or oxygen contents can give very different values."], "caution": "Some of these results are doubtful; see the notes after them.", "substrate": {"formula": "LiH", "space_group": "Fm-3m", "lattice_lengths_A": [3.991, 3.991, 3.991], "face": "(100)", "cells_in_the_ending": 1, "outer_planes_before_relaxing": "LiH, LiH at 2.0 Å", "on_the_relaxed_bare_face": "each element's outermost atom lies at a depth of 0.0 Å for H and 0.0 Å for Li", "hse06_gap_eV": 3.96, "r2scan_rvv10_gap_without_spin_orbit_coupling_eV": 3.59, "spin_orbit_coupling_included": false, "bare_ionisation_energy_eV": 5.19, "bare_electron_affinity_eV": 1.23}, "film": {"formula": "Ta2Ni", "space_group": "I4/mcm", "lattice_lengths_A": [6.167, 6.167, 4.831], "face": "(211)", "cells_in_the_ending": 1, "outer_planes_before_relaxing": "Ta, Ta₂ at 0.4 Å, TaNi at 0.9 Å, TaNi at 2.3 Å", "on_the_relaxed_bare_face": "each element's outermost atom lies at a depth of 0.0 Å for Ta and 0.6 Å for Ni", "note": "The lattice lengths are the unstrained crystal's, and the bare levels the strained film's.", "bare_work_function_eV": 4.31}, "fit": "2 cells of Ta₂Ni(211) on 10 of LiH(100), with [01-1] along [010], in 79.6 Å² and 240 atoms; the film is strained by +2.3% and +1.5% in the plane and −1.5% along its normal", "values": {"electron_barrier_eV": 0.29, "hole_barrier_eV": 3.67, "work_of_separation_J_per_m2": 1.73, "shortest_distance_across_A": 1.98, "interface_dipole_eV": 2.79}, "standard_errors": {"work_of_separation_J_per_m2": 0.1, "electron_barrier_eV": 0.09, "hole_barrier_eV": 0.09, "interface_dipole_eV": 0.04, "shortest_distance_across_A": 0.16}, "definitions": {"electron_barrier_eV": "The substrate's conduction edge less the Fermi level.", "hole_barrier_eV": "The Fermi level less the substrate's valence edge.", "work_of_separation_J_per_m2": "The energy to part the interface into two relaxed slabs, with the film still strained.", "shortest_distance_across_A": "The shortest distance between an atom of the substrate and one of the film.", "interface_dipole_eV": "How far joining raises the film's levels against the substrate's, from where a common vacuum level puts them.", "standard_errors": "Rough allowances for tied endings, a field in a slab, charge in r²SCAN's bands or a semimetal's gap on the k-mesh. They aren't statistical, and leave out the method's own error."}, "search": ["the learned potential PET-MAD, with D3's dispersion, relaxed 30 placings of 3 pairs of endings, and has a work of separation of 2.14 J/m² for this one", "LiH ends, before relaxing and in one cell of its face, in LiH, LiH at 2.0 Å", "Ta₂Ni ends, before relaxing and in one cell of its face, in Ta, Ta₂ at 0.4 Å, TaNi at 0.9 Å, TaNi at 2.3 Å"], "other_endings": ["in the same DFT with Ta₂Ni ending in TaNi, Ta₂ at 0.6 Å, TaNi at 1.1 Å, TaNi at 2.5 Å, which ranks 0.04 J/m² behind: electron barrier 0.47 eV, hole barrier 3.50 eV, dipole +2.86 eV and work of separation 1.52 J/m², with a bare work function of 4.56 eV for Ta₂Ni and Ni–H nearest across (its joined cell's furthest atom, of H, moved 1.75 Å; less sure, for a rearranged joined cell and the start of a reaction or of mixing)", "in the same DFT with Ta₂Ni ending in Ni, TaNi at 1.3 Å, Ta₂ at 1.8 Å, TaNi at 2.3 Å, which ranks 0.27 J/m² behind: electron barrier 0.68 eV, hole barrier 3.28 eV, dipole +2.46 eV and work of separation 1.49 J/m², with a bare work function of 4.37 eV for Ta₂Ni and Ni–H nearest across (its joined cell's furthest atom, of H, moved 0.92 Å)", "another pair of endings ties with the first, in this ranking or in the potential's alone, so its values could have come first"], "bonding": "shortest distance across 1.98 Å (Ta–H, the film's atom first); contacts within 1.17 times their covalent radii and 0.7 Å of both atoms' shortest: Ta–H 13.8 per nm² at 1.98–2.19 Å, Ni–Li 3.8 per nm² at 2.56–2.78 Å, Ta–Li 2.5 per nm² at 2.92–3.18 Å", "structure": {"cell_A": [[-5.644, 5.644, 0.0], [-8.466, -5.644, 0.0], [0.0, 0.0, 43.2]], "symbols": "Li H Li H Li H Li H Li H Li H Li H Li H Li H Li H Li H Li H Li H Li H Li H Li H Li H Li H Li H Li H Li H Li H Li H Li H Li H Li H Li H Li H Li H Li H Li H Li H Li H Li H Li H Li H Li H Li H Li H Li H Li H Li H Li H Li H Li H Li H Li H Li H Li H Li H Li H Li H Li H Li H Li H Li H Li H Li H Li H Li H Li H Li H Li H Li H Li H Li H Li H Li H Li H Li H Li H Li H Li H Li H Li H Li H Li H Li H Li H Li H Li H Li H Li H Li H Li H Li H Li H Li H Li H Li H Ni Ni Ta Ta Ta Ta Ni Ni Ta Ta Ta Ta Ni Ni Ta Ta Ta Ta Ni Ni Ta Ta Ta Ta Ni Ni Ta Ta Ta Ta Ni Ni Ta Ta Ta Ta Ni Ni Ta Ta Ta Ta Ni Ni Ta Ta Ta Ta Ni Ni Ta Ta Ta Ta Ni Ni Ta Ta Ta Ta", "substrate_atoms": 180, "positions_from_the_learned_potential_A": [[-11.29, -0.0, 7.2], [-9.88, 1.41, 7.14], [-9.88, 1.41, 9.12], [-11.29, 0.0, 9.13], [-8.47, 2.82, 11.1], [-9.88, 1.41, 11.1], [-9.88, 1.41, 13.1], [-5.64, -2.82, 13.1], [-11.29, 0.0, 15.1], [-9.88, 1.41, 15.1], [-9.88, 1.41, 17.09], [-8.47, 0.0, 17.09], [-11.31, -0.02, 19.02], [-9.87, 1.42, 19.05], [-9.76, 1.31, 20.92], [-11.32, -0.09, 20.95], [-11.32, -0.0, 22.74], [-9.9, 1.26, 22.65], [-8.47, -2.82, 7.2], [-7.05, -1.41, 7.14], [-7.06, -1.41, 9.12], [-8.46, -2.82, 9.13], [-5.64, -0.0, 11.1], [-7.06, -1.41, 11.1], [-7.06, -1.41, 13.1], [-8.47, 0.0, 13.1], [-8.47, -2.82, 15.1], [-7.06, -1.41, 15.1], [-7.06, -1.41, 17.09], [-5.64, -2.82, 17.09], [-8.47, -2.83, 19.01], [-7.04, -1.42, 19.05], [-7.06, -1.34, 20.9], [-8.4, -2.75, 21.17], [-8.2, -2.77, 23.05], [-7.15, -0.61, 24.32], [-8.47, -0.0, 7.2], [-7.05, 1.41, 7.14], [-7.06, 1.41, 9.12], [-8.46, 0.0, 9.13], [-5.64, 2.82, 11.1], [-7.06, 1.41, 11.1], [-7.06, 1.41, 13.1], [-8.47, 2.82, 13.1], [-8.47, 0.0, 15.1], [-7.06, 1.41, 15.1], [-7.06, 1.41, 17.09], [-5.64, 0.0, 17.09], [-8.45, 0.01, 19.01], [-7.05, 1.44, 19.07], [-7.09, 1.44, 20.99], [-8.42, -0.04, 20.89], [-9.53, 0.35, 24.12], [-7.01, 1.58, 23.4], [-8.47, 2.82, 7.2], [-7.05, 4.23, 7.14], [-7.06, 4.23, 9.12], [-8.46, 2.82, 9.13], [-0.0, 0.0, 11.1], [-7.06, 4.23, 11.1], [-7.06, 4.23, 13.1], [-2.82, 0.0, 13.1], [-8.47, 2.82, 15.1], [-7.06, 4.23, 15.1], [-7.06, 4.23, 17.09], [-5.64, 2.82, 17.09], [-8.46, 2.84, 19.04], [-7.06, 4.25, 19.13], [-7.05, 4.17, 21.14], [-8.47, 2.84, 21.11], [-8.56, 2.59, 23.12], [-7.32, 4.21, 23.3], [-5.65, -2.82, 7.2], [-4.23, -1.41, 7.14], [-4.23, -1.41, 9.12], [-5.64, -2.82, 9.13], [-2.82, -0.0, 11.1], [-4.23, -1.41, 11.1], [-4.23, -1.41, 13.1], [-5.64, -0.0, 13.1], [-5.64, -2.82, 15.1], [-4.23, -1.41, 15.1], [-4.23, -1.41, 17.09], [-8.47, 2.82, 17.09], [-5.63, -2.82, 19.03], [-4.23, -1.39, 19.1], [-4.29, -1.39, 21.01], [-5.68, -2.81, 20.98], [-5.42, -3.07, 22.78], [-4.98, -1.32, 23.06], [-5.65, -0.0, 7.2], [-4.23, 1.41, 7.14], [-4.23, 1.41, 9.12], [-5.64, 0.0, 9.13], [-2.82, 2.82, 11.1], [-4.23, 1.41, 11.1], [-4.23, 1.41, 13.1], [-5.64, 2.82, 13.1], [-5.64, 0.0, 15.1], [-4.23, 1.41, 15.1], [-4.23, 1.41, 17.09], [-2.82, 0.0, 17.09], [-5.64, 0.03, 19.01], [-4.21, 1.41, 19.09], [-4.27, 1.46, 20.94], [-5.69, 0.1, 21.08], [-5.72, 0.39, 22.97], [-4.2, 1.41, 23.5], [-5.65, 2.82, 7.2], [-12.7, -1.41, 7.14], [-4.23, 4.23, 9.12], [-5.64, 2.82, 9.13], [-11.29, -0.0, 11.1], [-4.23, 4.23, 11.1], [-4.23, 4.23, 13.1], [-0.0, -0.0, 13.1], [-5.64, 2.82, 15.1], [-4.23, 4.23, 15.1], [-12.7, -1.41, 17.09], [-2.82, 2.82, 17.09], [-5.66, 2.84, 19.05], [-4.25, 4.22, 19.09], [-4.27, 4.16, 21.01], [-5.63, 2.81, 21.07], [-5.46, 3.02, 23.88], [-12.49, -1.53, 23.3], [-2.82, -0.0, 7.2], [-9.88, -4.23, 7.14], [-1.41, 1.41, 9.12], [-2.82, 0.0, 9.13], [-8.47, -2.82, 11.1], [-1.41, 1.41, 11.1], [-1.41, 1.41, 13.1], [-2.82, 2.82, 13.1], [-2.82, 0.0, 15.1], [-1.41, 1.41, 15.1], [-1.41, 1.41, 17.09], [-0.0, 0.0, 17.09], [-2.81, -0.01, 19.06], [-9.86, -4.24, 19.15], [-9.83, -4.24, 21.11], [-2.88, 0.02, 21.18], [-2.96, -0.03, 23.05], [-9.67, -4.04, 23.1], [-2.82, 2.82, 7.2], [-9.88, -1.41, 7.14], [-9.88, -1.41, 9.12], [-11.29, -2.82, 9.13], [-8.47, 0.0, 11.1], [-9.88, -1.41, 11.1], [-9.88, -1.41, 13.1], [-11.29, 0.0, 13.1], [-2.82, 2.82, 15.1], [-9.88, -1.41, 15.1], [-9.88, -1.41, 17.09], [-8.47, -2.82, 17.09], [-2.81, 2.81, 19.04], [-9.87, -1.45, 19.07], [-9.81, -1.38, 20.93], [-2.8, 2.79, 21.11], [-2.83, 2.7, 22.99], [-10.33, -1.27, 23.65], [-5.65, 5.64, 7.2], [-7.05, -4.23, 7.14], [-7.06, -4.23, 9.12], [-14.11, 0.0, 9.13], [-5.64, -2.82, 11.1], [-7.06, -4.23, 11.1], [-7.06, -4.23, 13.1], [-8.47, -2.82, 13.1], [0.0, 0.0, 15.1], [-7.06, -4.23, 15.1], [-7.06, -4.23, 17.09], [-11.29, 0.0, 17.09], [-5.66, 5.63, 19.05], [-7.08, -4.24, 19.08], [-7.05, -4.23, 20.94], [-14.08, -0.02, 21.21], [-13.96, -0.06, 23.2], [-6.81, -4.21, 23.16], [-6.75, 4.88, 36.06], [-10.98, -0.15, 35.12], [-9.49, -4.33, 34.71], [-4.48, 1.53, 34.46], [-4.89, 4.47, 34.46], [-6.85, -3.88, 34.11], [-11.05, -2.38, 34.1], [-2.57, 1.17, 32.81], [-10.94, -0.16, 32.58], [-0.14, 0.06, 32.23], [-9.17, -2.71, 32.16], [-4.03, 3.13, 31.85], [-6.77, -3.8, 31.61], [-12.42, -0.3, 30.46], [-2.47, 1.23, 30.24], [-10.07, -1.39, 29.9], [-6.31, 4.26, 29.83], [-8.27, -3.99, 29.53], [-3.97, 3.2, 29.25], [-3.96, 1.06, 28.09], [-12.34, -0.25, 27.88], [-1.59, -0.02, 27.64], [-10.62, -2.77, 27.45], [-5.43, 2.96, 27.0], [-8.16, -3.92, 27.01], [-5.37, 5.27, 25.74], [-3.89, 1.09, 25.47], [-11.53, -1.37, 25.2], [-6.46, -4.15, 25.17], [-9.68, -4.08, 25.08], [-10.99, 2.06, 36.06], [-6.75, 2.67, 35.12], [-5.26, -1.51, 34.71], [-8.71, -1.3, 34.46], [-9.12, 1.65, 34.46], [-2.61, -1.06, 34.11], [-6.82, 0.44, 34.1], [-6.8, -1.65, 32.81], [-6.71, 2.66, 32.58], [-4.38, -2.77, 32.23], [-4.94, 0.12, 32.16], [-8.27, 0.31, 31.85], [-2.53, -0.97, 31.61], [-8.19, 2.52, 30.46], [-6.71, -1.59, 30.24], [-5.82, 1.43, 29.91], [-10.54, 1.45, 29.82], [-4.03, -1.16, 29.51], [-8.2, 0.37, 29.27], [-8.2, -1.78, 28.14], [-8.1, 2.57, 27.9], [-5.77, -2.88, 27.6], [-6.29, -0.01, 27.54], [-9.68, 0.2, 27.04], [-3.9, -1.1, 26.95], [-9.51, 2.42, 25.68], [-8.07, -1.71, 25.72], [-7.22, 1.25, 25.35], [-7.67, 4.25, 25.27], [-5.34, -1.38, 24.98]], "relaxed_positions_A": [[-11.29, -0.0, 7.2], [-9.88, 1.41, 7.14], [-9.88, 1.41, 9.12], [-11.29, 0.0, 9.13], [-8.47, 2.82, 11.1], [-9.88, 1.41, 11.1], [-9.88, 1.41, 13.1], [-5.64, -2.82, 13.1], [-11.29, 0.0, 15.1], [-9.88, 1.41, 15.1], [-9.88, 1.41, 17.09], [-8.47, 0.0, 17.09], [-11.3, -0.03, 19.06], [-9.88, 1.41, 19.04], [-9.78, 1.31, 20.97], [-11.33, -0.09, 20.98], [-11.39, -0.05, 22.82], [-9.89, 1.2, 22.69], [-8.47, -2.82, 7.2], [-7.05, -1.41, 7.14], [-7.06, -1.41, 9.12], [-8.46, -2.82, 9.13], [-5.64, 0.0, 11.1], [-7.06, -1.41, 11.1], [-7.06, -1.41, 13.1], [-8.47, 0.0, 13.1], [-8.47, -2.82, 15.1], [-7.06, -1.41, 15.1], [-7.06, -1.41, 17.09], [-5.64, -2.82, 17.09], [-8.46, -2.83, 19.06], [-7.04, -1.42, 19.05], [-7.04, -1.35, 20.96], [-8.39, -2.77, 21.17], [-8.14, -2.82, 23.11], [-7.08, -0.53, 24.41], [-8.47, -0.0, 7.2], [-7.05, 1.41, 7.14], [-7.06, 1.41, 9.12], [-8.46, 0.0, 9.13], [-5.64, 2.82, 11.1], [-7.06, 1.41, 11.1], [-7.06, 1.41, 13.1], [-8.47, 2.82, 13.1], [-8.47, 0.0, 15.1], [-7.06, 1.41, 15.1], [-7.06, 1.41, 17.09], [-5.64, 0.0, 17.09], [-8.45, 0.0, 19.03], [-7.05, 1.43, 19.06], [-7.1, 1.43, 21.05], [-8.42, -0.04, 20.89], [-9.58, 0.29, 24.19], [-7.02, 1.58, 23.44], [-8.47, 2.82, 7.2], [-7.05, 4.23, 7.14], [-7.06, 4.23, 9.12], [-8.46, 2.82, 9.13], [0.0, 0.0, 11.1], [-7.06, 4.23, 11.1], [-7.06, 4.23, 13.1], [-2.82, 0.0, 13.1], [-8.47, 2.82, 15.1], [-7.06, 4.23, 15.1], [-7.06, 4.23, 17.09], [-5.64, 2.82, 17.09], [-8.46, 2.84, 19.08], [-7.07, 4.25, 19.11], [-7.06, 4.18, 21.23], [-8.48, 2.83, 21.12], [-8.54, 2.6, 23.18], [-7.26, 4.22, 23.35], [-5.65, -2.82, 7.2], [-4.23, -1.41, 7.14], [-4.23, -1.41, 9.12], [-5.64, -2.82, 9.13], [-2.82, 0.0, 11.1], [-4.23, -1.41, 11.1], [-4.23, -1.41, 13.1], [-5.64, 0.0, 13.1], [-5.64, -2.82, 15.1], [-4.23, -1.41, 15.1], [-4.23, -1.41, 17.09], [-8.47, 2.82, 17.09], [-5.63, -2.83, 19.07], [-4.23, -1.39, 19.1], [-4.3, -1.39, 21.11], [-5.66, -2.82, 21.0], [-5.39, -3.09, 22.86], [-4.95, -1.32, 23.1], [-5.65, -0.0, 7.2], [-4.23, 1.41, 7.14], [-4.23, 1.41, 9.12], [-5.64, 0.0, 9.13], [-2.82, 2.82, 11.1], [-4.23, 1.41, 11.1], [-4.23, 1.41, 13.1], [-5.64, 2.82, 13.1], [-5.64, 0.0, 15.1], [-4.23, 1.41, 15.1], [-4.23, 1.41, 17.09], [-2.82, 0.0, 17.09], [-5.64, 0.02, 19.05], [-4.22, 1.41, 19.09], [-4.27, 1.44, 21.01], [-5.69, 0.09, 21.09], [-5.74, 0.36, 23.03], [-4.19, 1.37, 23.54], [-5.65, 2.82, 7.2], [-12.7, -1.41, 7.14], [-4.23, 4.23, 9.12], [-5.64, 2.82, 9.13], [-11.29, 0.0, 11.1], [-4.23, 4.23, 11.1], [-4.23, 4.23, 13.1], [0.0, 0.0, 13.1], [-5.64, 2.82, 15.1], [-4.23, 4.23, 15.1], [-12.7, -1.41, 17.09], [-2.82, 2.82, 17.09], [-5.67, 2.84, 19.09], [-4.25, 4.22, 19.08], [-4.28, 4.16, 21.08], [-5.65, 2.81, 21.04], [-5.51, 2.96, 23.89], [-12.58, -1.53, 23.3], [-2.82, -0.0, 7.2], [-9.88, -4.23, 7.14], [-1.41, 1.41, 9.12], [-2.82, 0.0, 9.13], [-8.47, -2.82, 11.1], [-1.41, 1.41, 11.1], [-1.41, 1.41, 13.1], [-2.82, 2.82, 13.1], [-2.82, 0.0, 15.1], [-1.41, 1.41, 15.1], [-1.41, 1.41, 17.09], [0.0, 0.0, 17.09], [-2.81, -0.01, 19.11], [-9.87, -4.24, 19.14], [-9.83, -4.24, 21.18], [-2.87, 0.01, 21.2], [-2.95, -0.01, 23.14], [-9.68, -4.04, 23.14], [-2.82, 2.82, 7.2], [-9.88, -1.41, 7.14], [-9.88, -1.41, 9.12], [-11.29, -2.82, 9.13], [-8.47, 0.0, 11.1], [-9.88, -1.41, 11.1], [-9.88, -1.41, 13.1], [-11.29, 0.0, 13.1], [-2.82, 2.82, 15.1], [-9.88, -1.41, 15.1], [-9.88, -1.41, 17.09], [-8.47, -2.82, 17.09], [-2.81, 2.81, 19.08], [-9.88, -1.45, 19.07], [-9.81, -1.39, 21.02], [-2.81, 2.8, 21.13], [-2.87, 2.7, 23.04], [-10.43, -1.33, 23.74], [-5.65, 5.64, 7.2], [-7.05, -4.23, 7.14], [-7.06, -4.23, 9.12], [-14.11, 0.0, 9.13], [-5.64, -2.82, 11.1], [-7.06, -4.23, 11.1], [-7.06, -4.23, 13.1], [-8.47, -2.82, 13.1], [0.0, 0.0, 15.1], [-7.06, -4.23, 15.1], [-7.06, -4.23, 17.09], [-11.29, 0.0, 17.09], [-5.66, 5.63, 19.1], [-7.07, -4.24, 19.09], [-7.03, -4.24, 21.01], [-14.09, -0.02, 21.2], [-14.01, -0.09, 23.31], [-6.81, -4.22, 23.19], [-6.75, 4.88, 36.18], [-10.98, -0.15, 35.24], [-9.49, -4.34, 34.83], [-4.48, 1.52, 34.58], [-4.88, 4.47, 34.58], [-6.85, -3.88, 34.23], [-11.05, -2.38, 34.23], [-2.56, 1.17, 32.93], [-10.94, -0.16, 32.7], [-0.14, 0.05, 32.35], [-9.17, -2.71, 32.28], [-4.03, 3.13, 31.97], [-6.76, -3.8, 31.73], [-12.42, -0.31, 30.58], [-2.47, 1.23, 30.36], [-10.07, -1.38, 30.03], [-6.3, 4.28, 29.91], [-8.24, -3.99, 29.65], [-3.97, 3.21, 29.36], [-3.97, 1.1, 28.2], [-12.37, -0.23, 27.98], [-1.59, 0.05, 27.76], [-10.6, -2.73, 27.54], [-5.45, 2.99, 27.07], [-8.15, -3.86, 27.12], [-5.42, 5.35, 25.86], [-3.84, 1.16, 25.55], [-11.68, -1.41, 25.29], [-6.51, -4.14, 25.21], [-9.69, -3.99, 25.14], [-10.98, 2.06, 36.18], [-6.74, 2.67, 35.24], [-5.25, -1.51, 34.83], [-8.71, -1.3, 34.58], [-9.12, 1.65, 34.58], [-2.61, -1.06, 34.23], [-6.82, 0.44, 34.23], [-6.8, -1.66, 32.93], [-6.7, 2.66, 32.7], [-4.37, -2.77, 32.35], [-4.94, 0.11, 32.28], [-8.26, 0.31, 31.97], [-2.53, -0.98, 31.73], [-8.19, 2.52, 30.58], [-6.7, -1.59, 30.36], [-5.82, 1.43, 30.04], [-10.54, 1.46, 29.9], [-4.01, -1.15, 29.63], [-8.19, 0.39, 29.38], [-8.2, -1.74, 28.27], [-8.1, 2.58, 28.0], [-5.76, -2.85, 27.69], [-6.27, 0.03, 27.61], [-9.69, 0.25, 27.11], [-3.87, -1.05, 27.06], [-9.51, 2.44, 25.78], [-7.95, -1.65, 25.85], [-7.27, 1.28, 25.41], [-7.66, 4.29, 25.35], [-5.28, -1.38, 25.05]], "largest_force_eV_per_A": 0.047}, "notes_on_the_results": {"warnings": ["The joined cell has rearranged, moving an atom of Li in LiH by 1.6 Å, and another search could end elsewhere.", "The crystals have begun to react or mix, and the values include that. These atoms have lost at least half of their shortest bonds to their own crystal, and are bonded to the other: 1 H of LiH (from Li to Ta) and 1 Li of LiH (from H to Ni)."]}, "run_times": ["structure search with the learned potential PET-MAD and D3 (240 atoms): 632 s on 16 vCPUs (AMD EPYC).", "r²SCAN+rVV10 potentials and edges of a bulk crystal in our DFT code (2 atoms): 5 s on 16 vCPUs (AMD EPYC).", "HSE06 band edges of a bulk crystal in our DFT code (2 atoms): 6 s on 16 vCPUs (Intel Xeon).", "r²SCAN+rVV10 relaxation of a slab in our DFT code, 7 runs (60 to 240 atoms): 34 to 708 s each on 16 vCPUs (AMD EPYC).", "r²SCAN+rVV10 single point of a slab in our DFT code, 7 runs (60 to 240 atoms): 29 to 357 s each on 16 vCPUs (AMD EPYC)."]}